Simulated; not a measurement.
{"material": "P-4m2 InGaP₂(100) [zincblende (110)] on P6₃/m Si₃N₄(10-10)", "family": "junctions of semiconductors and insulators", "design": {"substrate": "Si3N4", "film": "InGaP2", "fit": 1}, "method": "One abrupt interface between two stoichiometric slabs in vacuum, at 0 K, with the film strained to the substrate. Indices are on the axes of each space group's standard setting. Each crystal was relaxed beforehand in r²SCAN+rVV10 in VASP. The learned potential PET-MAD ranked its faces and endings, and with D3 chose the arrangement, and but for magnetic metals and some other magnets set the film's thinning and inner displacements and each slab's far face, which DFT holds as they are. r²SCAN+rVV10 in our DFT code (PAW, 480 eV, dipole correction) relaxed up to 6 Å on each side of the interface, and the same atoms of each slab alone, for up to three pairs of endings. The values are those of the pair with the highest work of separation less the cost of its two cuts, which is the potential's less what the bare slabs gain in DFT. Band edges are those of the unstrained bulk crystals in HSE06, plus any spin–orbit shift from r²SCAN in VASP, lined up by the atoms' potentials in each slab's middle, and followed to the interface along any field there.", "check_against_measurements": {"summary": "The valence offsets were compared with published measurements on 103 pairs, whatever face was measured, and the conduction offsets on 40, many of them derived from measured gaps. They were 0.91 and 0.93 eV off (root mean square). Half of the valence offsets were within 0.38 eV, but 19 missed by over 1 eV, and the worst by 3.9 eV. Sorted afterwards, those with a face that is said to be made neutral by a partly filled plane, or with a warning of a field, did no better than predicting no change, and those with a gap of over 6 eV were about 1.2 eV off. The work and the dipole are unchecked. About a fifth of the library was added after this comparison: most of its magnets, ordered alloys and semimetals, every crystal of over 24 atoms, and those with Pr, Nd or a noble gas.", "properties": {"valence offset": {"bar": "missed, with a mean error in a change of 0.92 eV, against a bar of 0.35 and 1.76 for predicting no change", "least_change_taken_as_resolved": "0.95 eV"}, "conduction offset": {"bar": "missed, with a mean error in a change of 0.70 eV, against a bar of 0.35 and 1.42 for predicting no change", "least_change_taken_as_resolved": "0.95 eV"}}}, "warnings": ["Under this face, InGaP₂'s ordered cell has planes with unlike shares of In and Ga, where a random alloy's are alike. So its bare levels and the values belong to this ordering and ending, and needn't be the alloy's.", "InGaP₂ is a small ordered cell, which stands for a crystal whose mixed atoms are usually disordered. Its gap and band edges may differ from a random one's by a few tenths of an eV.", "Nothing tests how far the two crystals would react in time, or whether this interface could be grown. Other faces, endings or oxygen contents can give very different values."], "caution": "Some of these results are doubtful; see the notes after them.", "substrate": {"formula": "Si3N4", "space_group": "P6_3/m", "lattice_lengths_A": [7.597, 7.597, 2.903], "face": "(10-10)", "cells_in_the_ending": 1, "outer_planes_before_relaxing": "Si, N₃ at 0.6 Å, Si at 1.1 Å, Si at 1.5 Å", "on_the_relaxed_bare_face": "each element's outermost atom lies at a depth of 0.0 Å for N and 0.1 Å for Si", "hse06_gap_eV": 5.79, "r2scan_rvv10_gap_without_spin_orbit_coupling_eV": 4.97, "spin_orbit_coupling_included": false, "bare_ionisation_energy_eV": 7.55, "bare_electron_affinity_eV": 1.76}, "film": {"formula": "InGaP2", "space_group": "P-4m2", "lattice_lengths_A": [3.985, 3.985, 5.709], "face": "(100)", "cells_in_the_ending": 1, "outer_planes_before_relaxing": "GaP, InP at 2.0 Å", "on_the_relaxed_bare_face": "each element's outermost atom lies at a depth of 0.0 Å for P, 0.7 Å for Ga and 2.1 Å for In", "note": "The lattice lengths are the unstrained crystal's, and the bare levels the strained film's.", "hse06_gap_eV": 1.78, "r2scan_rvv10_gap_without_spin_orbit_coupling_eV": 1.39, "spin_orbit_coupling_included": true, "bare_ionisation_energy_eV": 5.7, "bare_electron_affinity_eV": 3.92}, "fit": "2 cells of InGaP₂(100) on 2 of Si₃N₄(10-10), with [001] along [0001], in 44.1 Å² and 132 atoms; the film is strained by +1.7% and −4.7% in the plane and +0.4% along its normal", "values": {"valence_offset_eV": 0.64, "conduction_offset_eV": -3.37, "work_of_separation_J_per_m2": 1.71, "shortest_distance_across_A": 1.88, "interface_dipole_eV": -1.21, "alignment": "straddling (type I), with the lower conduction edge in InGaP₂ and the higher valence edge in InGaP₂"}, "standard_errors": {}, "definitions": {"valence_offset_eV": "The film's valence edge less the substrate's.", "conduction_offset_eV": "The film's conduction edge less the substrate's.", "work_of_separation_J_per_m2": "The energy to part the interface into two relaxed slabs, with the film still strained.", "shortest_distance_across_A": "The shortest distance between an atom of the substrate and one of the film.", "interface_dipole_eV": "How far joining raises the film's levels against the substrate's, from where a common vacuum level puts them."}, "search": ["the learned potential PET-MAD, with D3's dispersion, relaxed 32 placings of 2 pairs of endings, and has a work of separation of 1.70 J/m² for this one", "Si₃N₄ ends, before relaxing and in one cell of its face, in Si, N₃ at 0.6 Å, Si at 1.1 Å, Si at 1.5 Å", "InGaP₂ ends, before relaxing and in one cell of its face, in GaP, InP at 2.0 Å", "InGaP₂'s indices are on its ordered cell's axes, and its (100) is the (110) face of its parent zincblende"], "other_endings": ["in the same DFT with InGaP₂ ending in InP, GaP at 2.0 Å, which ranks 0.26 J/m² behind: valence offset +0.43 eV, conduction offset −3.58 eV, dipole −1.74 eV and work of separation 1.45 J/m², with a bare ionisation energy of 5.39 eV for InGaP₂ and In–N nearest across (its joined cell's furthest atom, of In, moved 1.96 Å; less sure, for a field in a slab, states deep in a bare slab's gap and a rearranged joined cell)"], "bonding": "shortest distance across 1.88 Å (Ga–N, the film's atom first); contacts within 1.17 times their covalent radii and 0.7 Å of both atoms' shortest: Ga–N 4.5 per nm² at 1.88–1.98 Å, P–Si 2.3 per nm² at 2.32 Å, Ga–Si 2.3 per nm² at 2.46 Å", "structure": {"cell_A": [[5.805, 0.0, 0.0], [0.0, 7.597, 0.0], [0.0, 0.0, 56.0]], "symbols": "Si N N N Si Si N N Si Si N N N Si Si N N N Si Si N N Si Si N N N Si Si N N N Si Si N N Si Si N N N Si Si N N N Si Si N N Si Si N N N Si Si N N N Si Si N N Si Si N N N Si Si N N N Si Si N N Si Si N N N Si In P Ga P In P Ga P In P Ga P In P Ga P In P Ga P In P Ga P In P Ga P In P Ga P In P Ga P In P Ga P In P Ga P In P Ga P", "substrate_atoms": 84, "positions_from_the_learned_potential_A": [[0.72, 7.37, 7.07], [2.18, 3.79, 6.9], [2.18, 6.57, 7.01], [0.73, 1.39, 7.2], [2.18, 2.33, 7.6], [2.18, 5.01, 7.97], [0.73, 5.27, 8.92], [2.18, 2.35, 9.36], [0.73, 2.41, 10.3], [0.72, 5.4, 10.66], [2.18, 6.23, 11.1], [0.73, 1.01, 11.32], [0.73, 3.8, 11.32], [2.18, 0.22, 11.81], [0.73, 3.58, 13.05], [2.18, 7.6, 13.53], [2.18, 2.78, 13.55], [0.73, 5.17, 13.75], [2.18, 6.0, 14.2], [2.18, 1.38, 14.57], [0.73, 1.41, 15.52], [2.18, 6.19, 15.92], [0.73, 6.22, 16.87], [0.73, 1.59, 17.24], [2.18, 2.43, 17.69], [0.73, 4.82, 17.89], [0.73, 0.0, 17.91], [2.18, 4.01, 18.39], [0.73, 7.38, 19.63], [2.18, 3.82, 20.1], [2.18, 6.58, 20.15], [0.73, 1.38, 20.29], [2.18, 2.22, 20.73], [2.18, 5.18, 21.18], [0.72, 5.22, 22.12], [2.19, 2.42, 22.44], [0.73, 2.34, 23.34], [0.74, 5.21, 23.86], [2.19, 6.0, 24.34], [0.69, 0.8, 24.14], [0.75, 3.61, 24.44], [2.1, 0.04, 24.8], [3.63, 7.37, 7.07], [5.08, 3.79, 6.9], [5.08, 6.57, 7.01], [3.63, 1.39, 7.2], [5.08, 2.33, 7.6], [5.08, 5.01, 7.97], [3.63, 5.27, 8.92], [5.08, 2.35, 9.36], [3.63, 2.41, 10.3], [3.63, 5.4, 10.66], [5.08, 6.23, 11.1], [3.63, 1.01, 11.32], [3.63, 3.8, 11.32], [5.08, 0.22, 11.81], [3.63, 3.58, 13.05], [5.08, 7.6, 13.53], [5.08, 2.78, 13.55], [3.63, 5.17, 13.75], [5.08, 6.0, 14.2], [5.08, 1.38, 14.57], [3.63, 1.41, 15.52], [5.08, 6.19, 15.92], [3.63, 6.22, 16.87], [3.63, 1.59, 17.24], [5.08, 2.43, 17.69], [3.63, 4.82, 17.89], [3.63, 0.0, 17.91], [5.08, 4.01, 18.39], [3.63, 7.38, 19.63], [5.08, 3.81, 20.1], [5.08, 6.58, 20.14], [3.62, 1.38, 20.27], [5.07, 2.2, 20.74], [5.08, 5.17, 21.17], [3.64, 5.19, 22.14], [5.05, 2.35, 22.44], [3.61, 2.37, 23.42], [3.65, 5.18, 23.91], [5.08, 6.05, 24.45], [3.54, 0.81, 24.22], [3.75, 3.61, 24.59], [5.02, 0.16, 24.77], [3.25, 1.89, 48.51], [1.82, 3.79, 49.1], [0.74, 3.79, 46.98], [5.17, 1.89, 46.94], [3.64, 1.89, 44.9], [2.0, 3.79, 44.94], [0.74, 3.79, 42.93], [5.18, 1.89, 42.93], [3.66, 1.9, 40.93], [2.03, 3.8, 40.93], [0.74, 3.79, 38.93], [5.18, 1.89, 38.93], [3.66, 1.9, 36.93], [2.03, 3.8, 36.93], [0.74, 3.79, 34.93], [5.18, 1.89, 34.93], [3.66, 1.9, 32.93], [2.03, 3.8, 32.93], [0.76, 3.79, 30.94], [5.12, 1.95, 30.81], [3.58, 1.84, 28.69], [1.81, 3.9, 28.78], [5.29, 3.37, 25.82], [5.2, 1.18, 26.83], [3.25, 5.69, 48.51], [1.82, 7.59, 49.1], [0.74, 7.59, 46.98], [5.17, 5.69, 46.94], [3.64, 5.69, 44.9], [2.0, 7.59, 44.94], [0.74, 7.59, 42.93], [5.18, 5.69, 42.93], [3.66, 5.7, 40.93], [2.03, 0.01, 40.93], [0.74, 7.59, 38.93], [5.18, 5.69, 38.93], [3.66, 5.7, 36.93], [2.03, 0.01, 36.93], [0.74, 7.59, 34.93], [5.18, 5.69, 34.93], [3.66, 5.7, 32.93], [2.03, 0.01, 32.93], [0.7, 0.02, 30.97], [5.22, 5.67, 31.0], [3.87, 5.49, 28.9], [2.24, 7.44, 29.19], [1.3, 7.34, 27.1], [0.27, 4.96, 27.47]], "relaxed_positions_A": [[0.72, 7.37, 7.07], [2.18, 3.79, 6.9], [2.18, 6.57, 7.01], [0.73, 1.39, 7.2], [2.18, 2.33, 7.6], [2.18, 5.01, 7.97], [0.73, 5.27, 8.92], [2.18, 2.35, 9.36], [0.73, 2.41, 10.3], [0.72, 5.4, 10.66], [2.18, 6.23, 11.1], [0.73, 1.01, 11.32], [0.73, 3.8, 11.32], [2.18, 0.22, 11.81], [0.73, 3.58, 13.05], [2.18, 7.6, 13.53], [2.18, 2.78, 13.55], [0.73, 5.17, 13.75], [2.18, 6.0, 14.2], [2.18, 1.38, 14.57], [0.73, 1.41, 15.52], [2.18, 6.19, 15.92], [0.73, 6.22, 16.87], [0.73, 1.59, 17.24], [2.18, 2.43, 17.69], [0.73, 4.82, 17.89], [0.73, 0.0, 17.91], [2.18, 4.01, 18.39], [0.73, 7.38, 19.63], [2.18, 3.82, 20.1], [2.18, 6.58, 20.15], [0.73, 1.38, 20.29], [2.18, 2.22, 20.73], [2.18, 5.18, 21.18], [0.72, 5.21, 22.13], [2.19, 2.41, 22.44], [0.73, 2.33, 23.34], [0.74, 5.21, 23.87], [2.19, 6.0, 24.35], [0.69, 0.8, 24.15], [0.76, 3.61, 24.44], [2.1, 0.04, 24.82], [3.63, 7.37, 7.07], [5.08, 3.79, 6.9], [5.08, 6.57, 7.01], [3.63, 1.39, 7.2], [5.08, 2.33, 7.6], [5.08, 5.01, 7.97], [3.63, 5.27, 8.92], [5.08, 2.35, 9.36], [3.63, 2.41, 10.3], [3.63, 5.4, 10.66], [5.08, 6.23, 11.1], [3.63, 1.01, 11.32], [3.63, 3.8, 11.32], [5.08, 0.22, 11.81], [3.63, 3.58, 13.05], [5.08, 7.6, 13.53], [5.08, 2.78, 13.55], [3.63, 5.17, 13.75], [5.08, 6.0, 14.2], [5.08, 1.38, 14.57], [3.63, 1.41, 15.52], [5.08, 6.19, 15.92], [3.63, 6.22, 16.87], [3.63, 1.59, 17.24], [5.08, 2.43, 17.69], [3.63, 4.82, 17.89], [3.63, 0.0, 17.91], [5.08, 4.01, 18.39], [3.63, 7.38, 19.63], [5.08, 3.81, 20.1], [5.08, 6.58, 20.15], [3.62, 1.39, 20.27], [5.07, 2.2, 20.74], [5.08, 5.17, 21.17], [3.64, 5.18, 22.15], [5.05, 2.33, 22.44], [3.61, 2.36, 23.42], [3.65, 5.18, 23.92], [5.09, 6.05, 24.46], [3.54, 0.81, 24.24], [3.76, 3.61, 24.59], [5.02, 0.15, 24.78], [3.23, 1.9, 48.54], [1.8, 3.8, 49.14], [0.72, 3.8, 47.01], [5.15, 1.9, 46.97], [3.63, 1.91, 44.93], [1.99, 3.8, 44.97], [0.73, 3.8, 42.96], [5.17, 1.9, 42.96], [3.64, 1.91, 40.96], [2.01, 3.81, 40.96], [0.73, 3.8, 38.96], [5.17, 1.9, 38.96], [3.64, 1.91, 36.96], [2.01, 3.81, 36.96], [0.73, 3.8, 34.96], [5.17, 1.9, 34.96], [3.64, 1.91, 32.96], [2.01, 3.81, 32.96], [0.76, 3.8, 30.96], [5.11, 1.96, 30.83], [3.58, 1.86, 28.71], [1.82, 3.92, 28.79], [5.29, 3.37, 25.82], [5.2, 1.19, 26.85], [3.23, 5.7, 48.54], [1.8, 7.6, 49.14], [0.72, 7.6, 47.01], [5.15, 5.7, 46.97], [3.63, 5.7, 44.93], [1.99, 7.6, 44.97], [0.73, 7.6, 42.96], [5.17, 5.7, 42.96], [3.64, 5.71, 40.96], [2.01, 0.02, 40.96], [0.73, 7.6, 38.96], [5.17, 5.7, 38.96], [3.64, 5.71, 36.96], [2.01, 0.02, 36.96], [0.73, 7.6, 34.96], [5.17, 5.7, 34.96], [3.64, 5.71, 32.96], [2.01, 0.02, 32.96], [0.69, 0.03, 30.99], [5.21, 5.68, 31.04], [3.88, 5.5, 28.92], [2.24, 7.45, 29.21], [1.3, 7.37, 27.13], [0.25, 4.97, 27.47]], "largest_force_eV_per_A": 0.03}, "notes_on_the_results": {"warnings": ["The slab of Si₃N₄ carries a field, by which its levels are put 0.26 eV higher at the interface than in its middle. The values are less sure for that.", "Alone, the slab of Si₃N₄ has states deep in its gap, as a face that isn't fully reconstructed does. Its bare levels, the dipole and the work may therefore be far from a real surface's, and so may the line-up where the crystals hardly bond.", "The joined cell has rearranged, moving an atom of Ga in InGaP₂ by 1.7 Å, and another search could end elsewhere."]}, "run_times": ["structure search with the learned potential PET-MAD and D3 (132 atoms): 631 s on 16 vCPUs (AMD EPYC).", "r²SCAN+rVV10 potentials and edges of a bulk crystal in our DFT code, 2 runs (4 to 14 atoms): 5 to 7 s each on 16 vCPUs (AMD EPYC).", "HSE06 band edges of a bulk crystal in our DFT code, 2 runs (4 to 14 atoms): 8 to 12 s each on 16 vCPUs (AMD EPYC).", "r²SCAN+rVV10 relaxation of a slab in our DFT code, 5 runs (48 to 132 atoms): 34 to 374 s each on 16 vCPUs (AMD EPYC, Intel Xeon).", "r²SCAN+rVV10 single point of a slab in our DFT code, 5 runs (48 to 132 atoms): 18 to 204 s each on 16 vCPUs (AMD EPYC, Intel Xeon)."]}